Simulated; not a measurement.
{"reaction": "HfH(CH3O)3 + BH3 → HfH2(CH3O)2 + BH2OCH3", "what": "Exchange of ligands in the gas: CH3O on Hf changes places with H on the B of BH3.", "about": "One reaction of two uncharged molecules in the gas. The first is a precursor for atomic layer or chemical vapour deposition, a fragment of one or the product of its earlier exchanges, and the other a co-reactant, etchant, by-product or radical that it may meet. Such reactions run where doses overlap, and are only analogues of those on a surface. The reaction was listed by rule, so the same pair may react faster in another way, and its molecules may never have been made. Each is taken as a monomer, though some, such as BH3 and many of Al's, dimerise. Formulas show which atoms are joined, and no multiple bonds.", "method": {"program": "PySCF 2.15.1, in Gaussian basis sets with density fitting. Elements beyond Kr have scalar-relativistic core potentials, and lighter ones no relativity.", "search": "The learned potential OrbMol-v2 searched each molecule's shapes, conformers and spins. It sought the path from random guesses with the bonds half made, and by drawing the free molecules together, and followed each saddle down on both sides. Isomers of one complex are taken to interconvert freely.", "structures": "The lowest few forms of each molecule and the lowest path's saddles were relaxed in ωB97X-D3(BJ), in def2-TZVP with def2-SVP on C and H. So were that path's intermediates, and the reactants' complex and the deepest one where the potential binds them by over 34 kJ/mol, in one whole spin. That functional also gave the harmonic vibrations (by finite differences), the dipoles, the Mayer bond orders and the Hirshfeld charges, whose free atoms are spherical, spin-restricted Hartree–Fock ones.", "energies": "Single points on those structures in def2-TZVPD, with no counterpoise correction. ωB97M-V is the main method, and each molecule has the spin that is lowest in it. Open shells are unrestricted, and so is a singlet saddle, pair's complex or molecule with a partly filled d shell, where ωB97X-D3(BJ) finds that lower. Those states were tested for stability only in that functional, from which the others start. The d⁰ molecules of Cr, Ru and Os were tested too, unless a doubt says otherwise, but are taken as open shells only where all four functionals prefer that by 8 kJ/mol or more, since exact exchange favours it. Other singlet molecules are restricted and untested. r²SCAN has no exact exchange, and usually puts barriers too low. Spin–orbit coupling is left out, but for the levels of free O, OH and halogen atoms, which are from separate first-order PBE0 runs in our DFT code.", "CCSD(T)": "On restricted Hartree–Fock orbitals with a frozen core, in def2-TZVPP, plus MP2's change on going to def2-QZVPP. It isn't extrapolated to a complete basis. Transition metals' outer s and p shells, and the d shells of Ga to Br and In to I, are correlated in these valence bases with no counterpoise correction, which overbinds their saddles and complexes (by up to 26 kJ/mol, or 39%, in a few tests in MP2).", "thermal_terms": "Ideal gases at 1 bar, of rigid rotors with unscaled harmonic vibrations, each in one conformer. The entropy of modes under about 100 cm⁻¹ is damped by Grimme's formula. All the methods share these terms.", "rates": "Transition-state theory from the free reactants over each saddle, with Eckart's tunnelling. That is in series with their meeting, as hard spheres 5 Å across, and with the products' parting, by detailed balance with such a meeting (or for a single product, with its falling apart at kT/h). They're forward rates, in the limit of high pressure, with any complex in a steady state. An error of 10 kJ/mol changes one eightfold at 300 °C. The shared entropies' error can be tenfold too, and isn't in the spread."}, "known_errors": ["Against measurements on small molecules, ωB97M-V missed three of our five marks. Its reaction enthalpies are off by 7 kJ/mol on average (8%) in 27 cases with no transition metal, which passed, and by 20 (24%) in 14 with one, which missed. Its 16 rates of abstraction are off threefold on average, which passed. Its 12 other rates are off twentyfold, and their changes between like cases by 106%, which missed. The worst are its only two of transition metals: Ti(NMe2)4 with NH3 is ten million times too slow, for no known reason, and Fe(CO)4 with H2, which changes spin, 20,000 times too fast. Its 20 activation energies are off by 7 kJ/mol (42%), which missed. In that order CCSD(T), which lacks that Ti case, is off by 6%, 16%, elevenfold, eightfold and 21%. Four more cases have no calculated rate. Nearly all the rates are of silanes and germanes, and none is of Mo, W, Ru, Rh or Ir, nor of an exchange between centres, a silylation, an addition to an oxo or a transfer of O.", "In 47 random cases with a rate, most of them small, a separate search from other random starts gave one over ten times higher in 1 (2%), by 300,000 times, and over ten times lower in 2.", "DFT refines only the potential's lowest saddle for a stage, unless that fails. "], "molecules": {"HfH(CH3O)3": {"spin": "singlet", "reacting_bonds": ["Hf–O 1.92 Å, order 1.02"], "charges_e": ["Hf +0.79"], "dipole_D": 2.86, "symmetry_number": 3}, "BH3": {"spin": "singlet", "reacting_bonds": ["B–H 1.20 Å, order 0.98"], "charges_e": ["B +0.18"], "dipole_D": 0.0, "symmetry_number": 6}, "HfH2(CH3O)2": {"spin": "singlet", "reacting_bonds": ["Hf–H 1.87 Å, order 0.95"], "charges_e": ["Hf +0.74"], "dipole_D": 3.27, "symmetry_number": 2}, "BH2OCH3": {"spin": "singlet", "reacting_bonds": ["B–O 1.34 Å, order 1.38"], "charges_e": ["B +0.19"], "dipole_D": 1.76, "symmetry_number": 1}}, "reaction_enthalpy_at_298_K_kJ_mol": {"ωB97M-V": 25.9, "PW6B95-D3(BJ)": 26.1, "PBE0-D3(BJ)": 25.5, "r²SCAN-D4": 30.2, "CCSD(T)": 36.0, "range": "10.5 kJ/mol, 37% of their mean size", "signs": "agree"}, "of_which_zero_point_kJ_mol": 5.2, "reaction_entropy_at_298_K_J_mol_K": 25.0, "ωB97M-V_reaction_free_energy_at_1_bar_kJ_mol": {"100 °C": 15.6, "200 °C": 11.7, "300 °C": 7.6, "400 °C": 3.4}, "paths": [{"whole_spin": "singlet", "tries": 100, "path": "The lowest found. A lower one may exist.", "stages": [{"no_barrier": "On the potential the free reactants can fall together into an intermediate with both the old and the new bonds with no barrier. ωB97X-D3(BJ) single points at 21 places on that approach, from +2 to -144 kJ/mol over those molecules in their lowest spins, show none over 4 kJ/mol, though one between two of them wouldn't show, and that functional and basis tend to bind more than ωB97M-V does."}, {"no_barrier": "On the potential the free products can fall together into an intermediate with both the old and the new bonds with no barrier. ωB97X-D3(BJ) single points at 22 places on that approach, from +2 to -178 kJ/mol over those molecules in their lowest spins, show none over 4 kJ/mol, though one between two of them wouldn't show, and that functional and basis tend to bind more than ωB97M-V does."}], "lowest_complexes_found": [{"what": "the reactants' complex", "enthalpy_over_the_free_reactants_at_298_K_kJ_mol": {"ωB97M-V": -199.4, "PW6B95-D3(BJ)": -212.5, "PBE0-D3(BJ)": -217.6, "r²SCAN-D4": -218.5, "range": "19.1 kJ/mol, 9% of their mean size", "signs": "agree"}, "entropy_at_298_K_J_mol_K": -153.9, "parting": ["Hf–O 1.92 Å, order 1.05", "B–H 1.25 Å, order 0.73"], "forming": ["Hf–H 2.19 Å, order 0.23", "B–O 3.50 Å, order 0.00"], "other_bonds_between_the_two": ["Hf–B 2.34 Å, order 0.50", "Hf–H 2.19 Å, order 0.23", "H–B 1.25 Å, order 0.73"], "charge_on_the_first_reactants_atoms_e": 0.21}, {"what": "an intermediate with both the old and the new bonds", "enthalpy_over_the_free_reactants_at_298_K_kJ_mol": {"ωB97M-V": -124.6, "PW6B95-D3(BJ)": -128.7, "PBE0-D3(BJ)": -133.7, "r²SCAN-D4": -130.8, "range": "9.1 kJ/mol, 7% of their mean size", "signs": "agree"}, "entropy_at_298_K_J_mol_K": -154.2, "parting": ["Hf–O 2.08 Å, order 0.56", "B–H 1.27 Å, order 0.68"], "forming": ["Hf–H 2.12 Å, order 0.28", "B–O 1.53 Å, order 0.62"], "other_bonds_between_the_two": ["Hf–B 2.68 Å, order 0.14"], "charge_on_the_first_reactants_atoms_e": 0.24}]}], "rates": {"no_saddle": "The methods enter only by the reaction's free energy, so their agreement says nothing of the rate's error.", "°C": [100, 200, 300, 400], "log10_rate_constant_cm3_per_molecule_and_s": {"ωB97M-V": [-11.6, -10.7, -10.1, -9.7], "PW6B95-D3(BJ)": [-11.7, -10.7, -10.1, -9.7], "PBE0-D3(BJ)": [-11.6, -10.7, -10.1, -9.7], "r²SCAN-D4": [-12.2, -11.2, -10.5, -10.0], "CCSD(T)": [-13.0, -11.8, -11.0, -10.4], "range": [1.4, 1.1, 0.9, 0.7]}, "ωB97M-V_log10_chance_per_collision": [-2.4, -1.5, -1.0, -0.6], "ωB97M-V_limited_at_300_°C_by": "the products' parting, so this is only a ceiling, and the need to line up can make the real rate far lower"}, "doubts": ["Some of these results are doubtful; see the notes after them."], "notes_on_the_results": {"doubts": ["At 100 °C and 1 bar a complex's free energy in ωB97M-V is 142 kJ/mol under both the free reactants' and the products'. So once collisions have cooled it the pair can be held there, and the products may come far more slowly than this rate, which counts only free reactants."]}, "run_times": ["search over shapes, conformers and spins, with the learned potential OrbMol-v2, 4 runs (4 to 17 atoms): 12 to 34 s each on 4 vCPUs (AMD EPYC, Intel Xeon).", "ωB97X-D3(BJ) relaxations and vibrations, and single points in four functionals, in PySCF, 2 runs (13 to 17 atoms): 307 to 658 s each on 8 vCPUs (AMD EPYC).", "ωB97X-D3(BJ) relaxations and vibrations, and single points in four functionals, in PySCF, 2 runs (4 to 8 atoms): 14 to 82 s each on 4 vCPUs (AMD EPYC).", "search for a reaction's path, with the learned potential OrbMol-v2 (21 atoms): 441 s on 16 vCPUs (AMD EPYC).", "ωB97X-D3(BJ) single points along a path, in PySCF, 2 runs (21 atoms): 267 to 303 s each on 8 vCPUs (AMD EPYC).", "ωB97X-D3(BJ) relaxation of a complex, its vibrations, and single points in four functionals, in PySCF, 2 runs (21 atoms): 1,754 to 2,683 s each on 8 vCPUs (AMD EPYC, Intel Xeon).", "CCSD(T) in a triple-zeta basis, and MP2 in that and a quadruple-zeta one, in PySCF (17 atoms): 2,467 s on 32 vCPUs (Intel Xeon).", "CCSD(T) in a triple-zeta basis, and MP2 in that and a quadruple-zeta one, in PySCF, 2 runs (4 to 8 atoms): 5 to 63 s each on 4 vCPUs (AMD EPYC).", "CCSD(T) in a triple-zeta basis, and MP2 in that and a quadruple-zeta one, in PySCF (13 atoms): 1,417 s on 16 vCPUs (Intel Xeon)."]}